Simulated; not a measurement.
{"property": "nucleation of a metal on a surface: a small cluster, flat against heaped", "metal": "Co", "atoms": 4, "substrate": "α-cristobalite SiO₂(101) with 4.9 single silanols per nm²", "series": ["Co clusters on α-cristobalite SiO₂(101) with 4.9 single silanols per nm², by the number of atoms", "Clusters of 4 atoms on α-cristobalite SiO₂(101) with 4.9 single silanols per nm², by the metal", "Clusters of 4 Co atoms, by the substrate"], "slab": "The slab was cut from the bulk crystal, with two sheets of tetrahedra. Its lowest layers are held at the bulk's places, and their cut bonds are capped with H. Its top was annealed with the learned potential PET-MAD-S 1.6, and r²SCAN+rVV10 then chose among several forms. Its cell has 112 atoms.", "method": "Plane-wave PAW DFT, with a dipole correction, a 2×2 k-mesh and 0.03 eV of Gaussian smearing, from which the energies are extrapolated to none. r²SCAN+rVV10 (cutoff 570 eV) chose the structures. PBEsol (510 eV) and rev-vdW-DF2 (510 eV) relaxed those again wherever they give a value, with no wider search. All are on r²SCAN+rVV10's lattice. HSE06+D3(BJ) (510 eV) gives single points on r²SCAN+rVV10's structures. In the DFT code each final energy had a search for lower electronic states with collinear spins, which doesn't try every magnetic order. There is no spin–orbit, zero-point or thermal term, and no vibrations were calculated. The free atom is in each method's lowest state, which needn't be the real atom's.", "search": "The learned potentials PET-MAD-S v1.6.0 and PET-OMat-S v1.0.0 (with D3) and a third one relaxed 490 random, grown and altered starts, and any that split or came within 4.3 Å of its periodic image was dropped. r²SCAN+rVV10 at 450 eV on a 1×1 k-mesh shifted off Γ began to relax 21 of their low structures, and went on with 9, of which 5 had the full settings. A potential also chose some of the relaxations' steps, but every structure here ends on DFT's own forces (at most 0.06 eV/Å, or 0.08 in the other relaxed methods).", "definitions": "A cluster is heaped if an atom sits on top of others, or stands over 1.2 Å above one and clearly further from the slab, so an upright one counts. Any other is called flat, and can be tilted, puckered or even three-dimensional. Either may be a saddle. One under which a bond of the slab has parted counts apart, as reacted. Reactions, alloying and defects weren't searched for. But for their difference, the energies are of the lower of flat and heaped, and a positive binding is a gain.", "known_errors": "This method missed our own marks against measurements. In r²SCAN+rVV10, dimers' binding on metals had a median error of 47% (0.09 eV; always guessing the measured median gives 34%), too strong in 6 of 14, with the right sign in 10 of 11 changes over 0.1 eV. Lone atoms' binding, nearly all on metals, had a median error of 26% (0.53 eV; always guessing the measured median gives 15%), too strong in 21 of 26, with the right sign in 48 of 62 changes over 0.1 eV. Whether the flat cluster of six is the lower gave the observed wetting in 50 of 59 pairs, and wrongly said 'wets' in 9 and 'does not wet' in 0, while guessing that metals alone are wetted gets 50. No nitride, silica or passivated face was among these. A search of twice the effort from another seed, on 25 random pairs of this sort, ended over 0.1 eV lower for 8 of 129 structures and as much higher for 1 (by at most 1.2 eV, or 11% of that one's binding against free atoms). It found 6 forms that the first hadn't, and missed 3. With a denser mesh (and a metal one layer thicker) or a wider sheet, the binding per atom of 12 clusters of four against free atoms moved by at most 0.09 eV (2%). Heaped less flat moved by at most 0.11 eV (10% of its mean size), but for one case whose new search missed the lowest heap, by 2.0 eV.", "doubts": ["Some of these results are doubtful; see the notes after them."], "note": "Its flat form's atoms differ in height by 1.2 Å, so that form isn't a level layer.", "energies_eV": {"heaped less flat, for the whole cluster (positive if flat is lower)": {"r²SCAN+rVV10": -0.29, "PBEsol": -0.7, "rev-vdW-DF2": -0.56, "HSE06+D3(BJ)": 0.04}, "binding per atom, against lone adatoms": {"r²SCAN+rVV10": 1.4, "PBEsol": 2.16, "rev-vdW-DF2": 1.9, "HSE06+D3(BJ)": 0.89}, "binding of the last atom, against a lone adatom": {"r²SCAN+rVV10": 2.43, "PBEsol": 3.18, "rev-vdW-DF2": 2.83}, "energy per atom over the bulk metal": {"r²SCAN+rVV10": 2.65, "PBEsol": 2.85, "rev-vdW-DF2": 2.63}, "binding per atom, against free atoms": {"r²SCAN+rVV10": 2.24, "PBEsol": 2.97, "rev-vdW-DF2": 2.54, "HSE06+D3(BJ)": 1.48}, "binding against two clusters, of 2 and 2 atoms": {"r²SCAN+rVV10": 2.1, "PBEsol": 2.84, "rev-vdW-DF2": 2.57, "HSE06+D3(BJ)": 1.12}}, "agreement_on_the_sign": {"heaped less flat, for the whole cluster (positive if flat is lower)": "too close to tell, as a value is within 0.05 eV of zero", "binding per atom, against lone adatoms": "all 4 methods agree"}, "reacted_over_the_lowest_intact_in_r²SCAN+rVV10_eV": -1.8, "structures_in_r²SCAN+rVV10": {"surface_cell_ang": [[12.86, 0.0], [-2.05, 12.69]], "flat": {"shape": "planar", "raised_atoms": 0, "distances_between_neighbours_ang": [2.29, 2.29, 2.3, 2.32, 2.33], "each_atom's_nearest_in_the_slab_ang": ["H 2.65", "O 2.10", "O 2.15", "O 2.29"], "heights_over_the_clean_slab's_highest_atom_but_H_ang": [1.84, 0.9, 1.27, 0.65], "largest_move_of_a_slab_atom_but_H_ang": 0.61, "bader_charge_e": 0.15, "atoms'_Hirshfeld_moments_muB": [2.3, 1.8, 1.8, 2.0], "moment_of_the_cell_muB": 8.0, "highest_filled_and_lowest_empty_level_on_the_mesh_from_the_vacuum_eV": [-3.45, -2.36], "binding_within_the_cluster_lifted_off_and_frozen_eV": 7.24, "binding_of_that_frozen_cluster_to_the_slab_eV": 1.42, "distance_to_its_periodic_image_ang": 9.2, "atoms_from_its_middle_ang": ["Co 1.86 -0.37 0.67", "Co 0.30 1.07 -0.26", "Co -0.28 -1.11 0.11", "Co -1.88 0.41 -0.52"], "nearest_slab_atoms_ang": ["O 1.18 2.64 -1.36", "O -0.66 -2.92 -0.98", "O -4.11 0.24 -1.01", "H 2.07 2.80 -1.01", "O -2.90 1.79 -2.52", "H 3.97 -0.27 -0.93", "H -0.21 -3.75 -0.77", "H -4.59 -0.56 -0.77", "Si -0.50 -2.37 -2.54", "O 0.83 -1.49 -2.62", "Si 1.11 2.22 -2.96", "Si -4.17 0.81 -2.55", "O -1.85 -1.58 -2.92", "O -0.41 1.94 -3.41", "O 1.99 0.89 -3.19"]}, "heaped": {"shape": "three-dimensional", "raised_atoms": 2, "distances_between_neighbours_ang": [2.19, 2.21, 2.21, 2.22, 2.38, 2.66], "each_atom's_nearest_in_the_slab_ang": ["O 2.04", "O 1.99", "H 2.38", "H 2.91"], "heights_over_the_clean_slab's_highest_atom_but_H_ang": [0.59, 1.05, 2.14, 2.04], "largest_move_of_a_slab_atom_but_H_ang": 0.36, "bader_charge_e": 0.15, "atoms'_Hirshfeld_moments_muB": [1.8, 1.8, 2.1, 2.3], "moment_of_the_cell_muB": 8.0, "highest_filled_and_lowest_empty_level_on_the_mesh_from_the_vacuum_eV": [-3.9, -2.82], "binding_within_the_cluster_lifted_off_and_frozen_eV": 7.14, "binding_of_that_frozen_cluster_to_the_slab_eV": 1.81, "distance_to_its_periodic_image_ang": 10.2, "atoms_from_its_middle_ang": ["Co -1.02 -0.20 -0.87", "Co 1.26 0.30 -0.40", "Co -0.40 1.25 0.69", "Co 0.16 -1.35 0.58"], "nearest_slab_atoms_ang": ["O 2.74 0.27 -1.74", "O -1.57 -0.68 -2.77", "H -0.89 2.77 -1.07", "H -2.22 -2.37 -0.76", "H 3.65 0.48 -1.47", "O -3.02 -2.33 -1.32", "Si -0.48 0.00 -3.79", "Si -2.83 -1.77 -2.82", "Si 2.52 -0.32 -3.28", "H 1.60 3.46 -1.10", "O -0.34 1.58 -3.53", "O 0.97 -0.66 -3.54", "O -0.98 3.47 -1.78"]}, "reacted": {"shape": "three-dimensional", "distances_between_neighbours_ang": [2.21, 2.28, 2.28, 2.29, 2.3, 2.5], "each_atom's_nearest_in_the_slab_ang": ["H 1.86", "O 2.08, H 2.35", "H 1.71, O 2.01", "H 1.76, O 1.86"], "heights_over_the_clean_slab's_highest_atom_but_H_ang": [3.25, 1.51, 1.46, 1.4], "slab_bonds_parted": {"H–O": 1}, "largest_move_of_a_slab_atom_but_H_ang": 0.52, "bader_charge_e": 1.12, "atoms'_Hirshfeld_moments_muB": [2.0, 2.2, 1.8, 1.9], "moment_of_the_cell_muB": 8.0, "highest_filled_and_lowest_empty_level_on_the_mesh_from_the_vacuum_eV": [-3.76, -2.66], "distance_to_its_periodic_image_ang": 10.4, "atoms_from_its_middle_ang": ["Co -0.10 0.01 1.35", "Co -0.69 -1.21 -0.40", "Co 1.31 -0.08 -0.44", "Co -0.52 1.28 -0.51"], "nearest_slab_atoms_ang": ["H 0.93 1.30 0.49", "O -1.59 2.05 -1.82", "O 2.44 -1.03 -1.80", "O -1.61 -1.36 -2.26", "H -1.87 -0.42 -2.27", "H 2.34 -2.00 -1.76", "Si -1.23 2.76 -3.19", "Si 2.58 -0.37 -3.32", "O 1.25 0.45 -3.67"]}}, "states_in_HSE06+D3(BJ)": {"flat": {"moment_of_the_cell_muB": 8.0, "highest_filled_and_lowest_empty_level_on_the_mesh_from_the_vacuum_eV": [-3.8, -2.06]}, "heaped": {"moment_of_the_cell_muB": 8.0, "highest_filled_and_lowest_empty_level_on_the_mesh_from_the_vacuum_eV": [-4.05, -2.51]}, "clean slab": {"band_edges_from_the_vacuum_on_a_2x2_mesh_through_Gamma_eV": [-9.17, -1.4]}, "D3's_part_of_heaped_less_flat_which_can_jump_with_coordination_eV": 0.1}, "lone_adatom": {"binding_against_the_free_atom_eV": {"r²SCAN+rVV10": 0.84, "PBEsol": 0.81, "rev-vdW-DF2": 0.65, "HSE06+D3(BJ)": 0.59}, "in_r²SCAN+rVV10": {"each_atom's_nearest_in_the_slab_ang": ["O 2.04"], "heights_over_the_clean_slab's_highest_atom_but_H_ang": [0.94], "largest_move_of_a_slab_atom_but_H_ang": 0.46, "bader_charge_e": 0.12, "atoms'_Hirshfeld_moments_muB": [2.8], "moment_of_the_cell_muB": 3.0, "highest_filled_and_lowest_empty_level_on_the_mesh_from_the_vacuum_eV": [-4.69, -2.92]}}, "free_atom's_unpaired_electrons": {"r²SCAN+rVV10": 3.0, "PBEsol": 3.0, "rev-vdW-DF2": 3.0, "HSE06+D3(BJ)": 3.0}, "bulk_metal_cohesive_energy_eV": {"r²SCAN+rVV10": 4.89, "PBEsol": 5.82, "rev-vdW-DF2": 5.17}, "fcc_Co_over_the_hcp_that_is_the_reference_eV": {"r²SCAN+rVV10": -0.04, "PBEsol": 0.02, "rev-vdW-DF2": 0.02}, "clean_slab_in_r²SCAN+rVV10": {"band_edges_from_the_vacuum_on_a_2x2_mesh_through_Gamma_eV": [-8.31, -1.59]}, "other_runs": "Those of the lone adatom, the clean slab and the other references are in this pair's record of two atoms, and each smaller cluster's in its own.", "notes_on_the_results": {"doubts": ["Under the flat cluster of 3, a slab atom over 4.5 Å away moved by 1.5 Å, so its energy may include a change of the surface itself.", "Under the heaped cluster of 3, a slab atom over 4.5 Å away moved by 1.4 Å, so its energy may include a change of the surface itself.", "Under the flat cluster, a slab atom over 4.5 Å away moved by 1.0 Å, so its energy may include a change of the surface itself.", "With 3 and 4 Co a reacted structure lies lower in r²SCAN+rVV10, so the intact ones that the energies use are only metastable.", "The program questioned the state or energy of the lone adatom in HSE06+D3(BJ) (dispersion_reference_change) and the heaped cluster in HSE06+D3(BJ) (lost_charge_order)."]}, "run_times": ["relaxations with a learned potential, and not DFT, 5 runs (116 atoms): 1 to 25 s each on one shared H100.", "search for a cluster's structures on the learned potential PET-MAD-S v1.6.0 (116 atoms): 934 s on 8 vCPUs (AMD EPYC).", "search for a cluster's structures on the learned potential PET-OMat-S v1.0.0 (116 atoms): 1,277 s on 8 vCPUs (AMD EPYC).", "r²SCAN+rVV10 points of a first look at a cluster, in the DFT code, 9 runs (116 atoms): 111 to 271 s each on 8 vCPUs (AMD EPYC).", "r²SCAN+rVV10 points of a first look at a cluster (first steps chosen on PET-MAD-S v1.6.0, corrected to them), in the DFT code, 7 runs (116 atoms): 134 to 326 s each on 8 vCPUs (AMD EPYC).", "r²SCAN+rVV10 points of a first look at a cluster (first steps chosen on PET-OMat-S v1.0.0, corrected to them), in the DFT code, 5 runs (116 atoms): 256 to 360 s each on 8 vCPUs (AMD EPYC).", "r²SCAN+rVV10 points that relax a cluster, in the DFT code, 7 runs (116 atoms): 163 to 541 s each on 8 vCPUs (AMD EPYC).", "r²SCAN+rVV10 points that relax a cluster (first steps chosen on PET-MAD-S v1.6.0, corrected to them), in the DFT code, 2 runs (116 atoms): 476 to 856 s each on 8 vCPUs (AMD EPYC).", "r²SCAN+rVV10 points that relax a cluster, with the search for lower states, in the DFT code, 5 runs (116 atoms): 598 to 1,043 s each on 16 vCPUs (AMD EPYC).", "PBEsol points that relax a cluster, with the search for lower states, in the DFT code, 2 runs (116 atoms): 266 to 314 s each on 16 vCPUs (AMD EPYC).", "rev-vdW-DF2 points that relax a cluster, with the search for lower states, in the DFT code, 2 runs (116 atoms): 367 to 578 s each on 16 vCPUs (AMD EPYC).", "HSE06+D3(BJ) single point of a cluster on its slab, with the search for lower states, in the DFT code, 2 runs (116 atoms): 238 to 311 s each on one H200.", "r²SCAN+rVV10 single points of a cluster lifted off its slab, with the search for lower states, in the DFT code, 2 runs (4 atoms): 436 to 793 s each on 8 vCPUs (AMD EPYC, Intel Xeon)."]}